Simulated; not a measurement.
{"formula": "ScAuIn", "space_group": "P-62c", "property": "plasma frequency and Fermi velocity", "method": {"name": "r²SCAN", "program": "The DFT code and BoltzTraP2 26.3.1", "known_error": "In our tests on 28 metals, its plasma frequencies missed the measured ones by 13% in the median and were mostly too high, most of all in the magnets Fe and FeSn, at 1.7 and 2.6 times the measured."}, "notes": ["BoltzTraP2 interpolated the bands from 5850 irreducible k-points. The sums over the Fermi surface are at 300 K, without spin–orbit coupling. The plasma frequency is Drude's, unscreened. All electrons are taken to have one mean free path λ, which isn't calculated. Correlations that make electrons heavier are left out."], "caution": "The crystal's structure or ground state is in some doubt; see the notes after the results.", "values": {"plasma_frequency_eV": 1.65, "rms_fermi_velocity_1e5_m_per_s": 2.67, "resistivity_times_mean_free_path_1e-16_ohm_m2": 55.8, "lowest_plasma_frequency_eV": 1.08, "highest_plasma_frequency_eV": 2.42, "resistivity_times_mean_free_path_along_best_axis_1e-16_ohm_m2": 30.8, "resistivity_times_mean_free_path_along_worst_axis_1e-16_ohm_m2": 93.9}, "structure": {"cell": {"a": 7.636, "c": 7.262}, "sites": [["Sc", "6h", 0.0166, 0.4038, 0.25], ["Au", "2b", 0, 0, 0.25], ["Au", "4f", "1/3", "2/3", 0.5338], ["In", "6g", 0.7247, 0, 0]], "relaxed_in": "r²SCAN", "starting_structure": "a guess, made by putting other elements into another crystal's structure, and relaxing or resizing it with learned potentials"}, "ground_state": {"method": "r²SCAN", "program": "dft", "energy_above_hull_meV_per_atom": 0, "magnetic_order": "none"}, "notes_on_the_results": {"notes": ["The plasma frequency is 1.08 eV in the ab plane and 2.42 along c, with a root mean square of 1.65. On their own k-mesh, these sums have 0.30 states per eV and atom at the Fermi level.", "The resistivity times λ is 93.9 × 10⁻¹⁶ Ω m² in the ab plane and 30.8 along c, with a harmonic mean of 55.8.", "The remaining notes are on the crystal's structure and ground state.", "Learned potentials relaxed some other structures of this formula and put them higher, and DFT didn't calculate them, so one may still be lower."]}, "run_times": {"this_property": ["r²SCAN single point with band energies, 20 runs (18 atoms, 150 k-points): from 11 s (bands at 28 k-points) to 4.0 min (bands at 975 k-points) on 16 vCPUs, summing to 38 min.", "BoltzTraP2, band interpolation and Boltzmann transport, 6 runs (18 atoms): from 2 s (7 bands, 28 irreducible k-points) to 40 s (8 bands, 2,166 irreducible k-points) on 4 vCPUs, summing to 60 s.", "BoltzTraP2, band interpolation and Boltzmann transport (18 atoms, 8 bands, 5,850 irreducible k-points): 3.2 min on 32 vCPUs (Intel Xeon).", "Together these used 12 vCPU-hours."]}}